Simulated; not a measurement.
{"material": "R-3m PdCoO₂(0001) on R-3m YOF(0001)", "family": "metals on semiconductors and insulators", "design": {"substrate": "YOF", "film": "PdCoO2", "fit": 1}, "method": "One abrupt interface between two stoichiometric slabs in vacuum, at 0 K, with the film strained to the substrate. Indices are on the axes of each space group's standard setting. Each crystal was relaxed beforehand in r²SCAN+rVV10 in VASP. The learned potential PET-MAD ranked its faces and endings, and with D3 chose the arrangement, and but for magnetic metals and some other magnets set the film's thinning and inner displacements and each slab's far face, which DFT holds as they are. r²SCAN+rVV10 in our DFT code (PAW, 480 eV, dipole correction) relaxed up to 6 Å on each side of the interface, and the same atoms of each slab alone, for up to three pairs of endings. The values are those of the pair with the highest work of separation less the cost of its two cuts, which is the potential's less what the bare slabs gain in DFT. Band edges are those of the unstrained bulk crystals in HSE06, plus any spin–orbit shift from r²SCAN in VASP, lined up by the atoms' potentials in each slab's middle, and followed to the interface along any field there.", "check_against_measurements": {"summary": "The barriers were compared with published measurements on 249 pairs, whatever face was measured and with a pair's two barriers related by its measured gap, and were 0.45 eV off for electrons and 0.53 for holes (root mean square), with the largest misses on wide gaps. Their differences between two substrates under one metal beat predicting none, though for electrons only narrowly without the gaps of over 5 eV, but those between two metals on one substrate didn't: they were 0.44 eV off against 0.38, though 70% of those measured at 0.2 eV or more had the right sign. The works were compared with those of 62 pairs, mostly from liquid drops on ceramics or glass and then raised by 28% (the median by which the solid metals' calculated surface energies exceed their liquids' measured surface tensions), and were 0.76 J/m² too high on average, most of all on nitrides, SiC and diamond, and their differences were worse than predicting none (1.04 against 0.54 J/m²). The dipole is unchecked. Where two metals' barriers were calculated to differ by 0.65 eV or more, the measured difference was typically a third of that, so a ranking of metals is the calculation's, and may not hold in real contacts. The 25 electron barriers that were calculated at 0.6 eV or less, with 1.5 eV or more for holes, were 0.5 eV too low on average. About a fifth of the library was added after this comparison: most of its magnets, ordered alloys and semimetals, every crystal of over 24 atoms, and those with Pr, Nd or a noble gas. Eleven electron barriers with those metals, seven of them Cr's, were then 0.77 eV off, or 0.43 without Cr on BN, which was 2.2 eV too low. Three more were stopped unfinished.", "properties": {"electron barrier": {"bar": "missed, with an error in a change of substrate of 0.63 eV, against a bar of 0.40 and 1.31 for predicting no change", "least_change_taken_as_resolved": "0.65 eV"}, "hole barrier": {"bar": "missed, with an error in a change of substrate of 0.80 eV, against a bar of 0.40 and 1.71 for predicting no change", "least_change_taken_as_resolved": "0.8 eV"}}, "failed": {"a barrier's change between two metals on one substrate": "an error of 0.44 eV, against a bar of 0.40 and 0.38 for predicting no change", "work of separation": "an error in a change of 1.04 J/m², against a bar of 0.45 and 0.54 for predicting no change"}}, "known_limit": "Against measurements of liquid metals on crystals with a gap, this method's works of separation did worse than predicting no change. They are those of ideal, clean faces, and can be many times the measured ones, above all on diamond, SiC and nitrides. Our DFT code often warns that a k-mesh, which is shifted off Γ, lacks the crystal's symmetry. For 107 bulk crystals with that warning, the HSE06 gaps were within 0.1 eV of VASP's. Its effect on the slabs is untested.", "warnings": ["Nothing tests how far the two crystals would react in time, or whether this interface could be grown. Other faces, endings or oxygen contents can give very different values."], "substrate": {"formula": "YOF", "space_group": "R-3m", "lattice_lengths_A": [3.786, 3.786, 18.832], "face": "(0001)", "cells_in_the_ending": 1, "outer_planes_before_relaxing": "F, Y at 1.0 Å, O at 1.6 Å", "on_the_relaxed_bare_face": "each element's outermost atom lies at a depth of 0.0 Å for F, 1.1 Å for Y and 1.6 Å for O", "hse06_gap_eV": 6.66, "r2scan_rvv10_gap_without_spin_orbit_coupling_eV": 5.47, "spin_orbit_coupling_included": true, "bare_ionisation_energy_eV": 7.53, "bare_electron_affinity_eV": 0.87}, "film": {"formula": "PdCoO2", "space_group": "R-3m", "lattice_lengths_A": [2.817, 2.817, 17.74], "face": "(0001)", "cells_in_the_ending": 1, "outer_planes_before_relaxing": "Pd, O at 2.0 Å, Co at 3.0 Å", "on_the_relaxed_bare_face": "each element's outermost atom lies at a depth of 0.0 Å for Pd, 2.0 Å for O and 3.0 Å for Co", "note": "The lattice lengths are the unstrained crystal's, and the bare levels the strained film's.", "bare_work_function_eV": 4.41}, "fit": "7 cells of PdCoO₂(0001) on 4 of YOF(0001), with [5-4-10] along [1-210], in 49.7 Å² and 128 atoms; the film is strained by +1.6% and +1.6% in the plane and −0.4% along its normal", "values": {"electron_barrier_eV": 2.81, "hole_barrier_eV": 3.85, "work_of_separation_J_per_m2": 0.96, "shortest_distance_across_A": 2.14, "interface_dipole_eV": 0.73}, "standard_errors": {}, "definitions": {"electron_barrier_eV": "The substrate's conduction edge less the Fermi level.", "hole_barrier_eV": "The Fermi level less the substrate's valence edge.", "work_of_separation_J_per_m2": "The energy to part the interface into two relaxed slabs, with the film still strained.", "shortest_distance_across_A": "The shortest distance between an atom of the substrate and one of the film.", "interface_dipole_eV": "How far joining raises the film's levels against the substrate's, from where a common vacuum level puts them."}, "search": ["the learned potential PET-MAD, with D3's dispersion, relaxed 32 placings of 2 pairs of endings, and has a work of separation of 1.06 J/m² for this one", "YOF ends, before relaxing and in one cell of its face, in F, Y at 1.0 Å, O at 1.6 Å", "PdCoO₂ ends, before relaxing and in one cell of its face, in Pd, O at 2.0 Å, Co at 3.0 Å"], "other_endings": ["in the same DFT with PdCoO₂ ending in O, Co at 1.0 Å, O at 1.9 Å, which ranks 0.61 J/m² behind: electron barrier 5.82 eV, hole barrier 0.84 eV, dipole +1.18 eV and work of separation 0.38 J/m², with a bare work function of 7.87 eV for PdCoO₂ and O–F nearest across (its joined cell's furthest atom, of O, moved 0.13 Å)"], "bonding": "shortest distance across 2.14 Å (Pd–F, the film's atom first); contacts within 1.17 times their covalent radii and 0.7 Å of both atoms' shortest: Pd–F 6.0 per nm² at 2.14–2.19 Å, Pd–Y 4.0 per nm² at 2.90–3.37 Å", "structure": {"cell_A": [[7.572, 0.0, 0.0], [-3.786, 6.558, 0.0], [0.0, 0.0, 43.2]], "symbols": "F Y O O Y F F Y O O Y F F Y O O Y F F Y O O Y F F Y O O Y F F Y O O Y F F Y O O Y F F Y O O Y F F Y O O Y F F Y O O Y F F Y O O Y F F Y O O Y F O Co O Pd O Co O Pd O Co O Pd O Co O Pd O Co O Pd O Co O Pd O Co O Pd O Co O Pd O Co O Pd O Co O Pd O Co O Pd O Co O Pd O Co O Pd O Co O Pd", "substrate_atoms": 72, "positions_from_the_learned_potential_A": [[1.9, 1.1, 6.96], [0.0, 2.19, 8.02], [0.0, 0.0, 8.59], [0.0, 2.19, 10.28], [5.68, 3.28, 10.84], [1.89, 1.09, 11.9], [1.89, 3.28, 13.25], [1.89, 1.09, 14.3], [0.0, 2.19, 14.86], [1.89, 1.09, 16.57], [0.0, 2.19, 17.13], [0.0, 0.0, 18.18], [0.0, 2.19, 19.57], [-1.89, 3.28, 20.58], [1.88, 1.11, 21.16], [1.89, 3.31, 22.91], [1.89, 1.09, 23.37], [0.04, 2.04, 24.5], [0.0, 4.38, 6.96], [-1.89, 5.46, 8.02], [-1.89, 3.28, 8.59], [-1.89, 5.47, 10.28], [7.57, 0.0, 10.84], [0.0, 4.37, 11.9], [-0.0, 6.56, 13.25], [0.0, 4.37, 14.3], [-1.89, 5.46, 14.86], [-0.0, 4.37, 16.57], [-1.89, 5.46, 17.13], [-1.89, 3.28, 18.18], [-1.89, 5.47, 19.58], [3.79, 6.55, 20.58], [-0.01, 4.36, 21.17], [3.79, 0.01, 22.82], [0.0, 4.4, 23.4], [-1.78, 5.55, 24.49], [5.68, 1.1, 6.96], [3.79, 2.19, 8.02], [3.79, 0.0, 8.59], [3.79, 2.19, 10.28], [1.89, 3.28, 10.84], [5.68, 1.09, 11.9], [5.68, 3.28, 13.25], [5.68, 1.09, 14.3], [3.79, 2.19, 14.86], [5.68, 1.09, 16.57], [3.79, 2.19, 17.13], [3.79, 0.0, 18.18], [3.79, 2.18, 19.57], [1.89, 3.29, 20.58], [5.69, 1.11, 21.16], [-1.89, 3.29, 22.94], [5.69, 1.09, 23.38], [3.73, 2.11, 24.49], [3.79, 4.38, 6.96], [1.89, 5.46, 8.02], [1.89, 3.28, 8.59], [1.89, 5.47, 10.28], [3.79, 0.0, 10.84], [3.79, 4.37, 11.9], [3.79, 6.56, 13.25], [3.79, 4.37, 14.3], [1.89, 5.46, 14.86], [3.79, 4.37, 16.57], [1.89, 5.46, 17.13], [1.89, 3.28, 18.18], [1.89, 5.47, 19.58], [3.79, 0.01, 20.57], [3.79, 4.35, 21.18], [3.79, 6.52, 22.87], [3.78, 4.37, 23.43], [1.81, 5.6, 24.51], [3.16, 6.29, 36.24], [3.7, 4.73, 35.4], [4.24, 3.17, 34.43], [4.25, 3.17, 32.46], [4.25, 3.16, 30.47], [3.17, 6.29, 29.52], [3.7, 4.72, 28.64], [3.72, 4.72, 26.55], [4.78, 1.61, 36.24], [5.33, 0.05, 35.4], [2.08, 5.04, 34.43], [2.08, 5.04, 32.46], [2.08, 5.05, 30.47], [4.79, 1.61, 29.51], [5.33, 0.05, 28.58], [1.57, 6.43, 26.57], [0.46, 5.36, 36.24], [1.0, 3.8, 35.4], [1.54, 2.23, 34.43], [1.54, 2.23, 32.46], [1.54, 2.22, 30.46], [0.46, 5.35, 29.52], [1.01, 3.79, 28.62], [1.04, 3.76, 26.57], [2.62, 3.48, 36.24], [3.16, 1.92, 35.4], [3.7, 0.36, 34.43], [3.7, 0.36, 32.46], [3.7, 0.36, 30.45], [2.62, 3.48, 29.53], [3.16, 1.92, 28.57], [3.28, 1.93, 26.57], [2.08, 0.67, 36.24], [-1.17, 5.67, 35.4], [-0.62, 4.11, 34.43], [-0.62, 4.1, 32.46], [-0.61, 4.11, 30.46], [2.08, 0.67, 29.51], [-1.16, 5.66, 28.57], [-1.28, 5.68, 26.57], [-2.25, 4.42, 36.24], [5.87, 2.86, 35.4], [6.41, 1.3, 34.43], [6.41, 1.29, 32.46], [6.4, 1.3, 30.46], [-2.25, 4.42, 29.53], [5.87, 2.86, 28.61], [5.87, 2.89, 26.55], [-0.08, 2.55, 36.24], [0.46, 0.99, 35.4], [-2.79, 5.98, 34.43], [-2.79, 5.98, 32.46], [-2.78, 5.98, 30.46], [-0.08, 2.54, 29.53], [0.46, 0.97, 28.58], [0.39, 1.11, 26.56]], "relaxed_positions_A": [[1.9, 1.1, 6.96], [0.0, 2.19, 8.02], [0.0, 0.0, 8.59], [0.0, 2.19, 10.28], [5.68, 3.28, 10.84], [1.89, 1.09, 11.9], [1.89, 3.28, 13.25], [1.89, 1.09, 14.3], [0.0, 2.19, 14.86], [1.89, 1.09, 16.57], [0.0, 2.19, 17.13], [0.0, 0.0, 18.18], [0.0, 2.19, 19.53], [-1.9, 3.29, 20.59], [1.88, 1.11, 21.14], [1.9, 3.32, 22.89], [1.9, 1.09, 23.37], [0.03, 2.02, 24.44], [0.0, 4.38, 6.96], [-1.89, 5.46, 8.02], [-1.89, 3.28, 8.59], [-1.89, 5.47, 10.28], [7.57, 0.0, 10.84], [0.0, 4.37, 11.9], [0.0, 6.56, 13.25], [0.0, 4.37, 14.3], [-1.89, 5.46, 14.86], [0.0, 4.37, 16.57], [-1.89, 5.46, 17.13], [-1.89, 3.28, 18.18], [-1.88, 5.47, 19.54], [3.79, 6.54, 20.59], [-0.0, 4.36, 21.15], [3.79, 0.0, 22.77], [0.01, 4.4, 23.41], [-1.72, 5.58, 24.45], [5.68, 1.1, 6.96], [3.79, 2.19, 8.02], [3.79, 0.0, 8.59], [3.79, 2.19, 10.28], [1.89, 3.28, 10.84], [5.68, 1.09, 11.9], [5.68, 3.28, 13.25], [5.68, 1.09, 14.3], [3.79, 2.19, 14.86], [5.68, 1.09, 16.57], [3.79, 2.19, 17.13], [3.79, 0.0, 18.18], [3.79, 2.17, 19.54], [1.9, 3.29, 20.59], [5.7, 1.12, 21.14], [-1.9, 3.3, 22.92], [5.68, 1.1, 23.37], [3.73, 2.05, 24.44], [3.79, 4.38, 6.96], [1.89, 5.46, 8.02], [1.89, 3.28, 8.59], [1.89, 5.47, 10.28], [3.79, 0.0, 10.84], [3.79, 4.37, 11.9], [3.79, 6.56, 13.25], [3.79, 4.37, 14.3], [1.89, 5.46, 14.86], [3.79, 4.37, 16.57], [1.89, 5.46, 17.13], [1.89, 3.28, 18.18], [1.89, 5.47, 19.55], [3.79, 0.01, 20.57], [3.79, 4.36, 21.13], [3.79, 6.5, 22.84], [3.79, 4.38, 23.53], [1.75, 5.65, 24.48], [3.15, 6.28, 36.22], [3.69, 4.72, 35.37], [4.23, 3.15, 34.41], [4.23, 3.15, 32.44], [4.23, 3.14, 30.45], [3.15, 6.26, 29.51], [3.68, 4.71, 28.61], [3.74, 4.62, 26.43], [4.77, 1.6, 36.22], [5.31, 0.03, 35.37], [2.06, 5.03, 34.41], [2.06, 5.03, 32.44], [2.06, 5.03, 30.45], [4.77, 1.59, 29.49], [5.32, 0.02, 28.53], [1.58, 6.35, 26.55], [0.44, 5.34, 36.22], [0.98, 3.78, 35.37], [1.52, 2.22, 34.41], [1.52, 2.22, 32.44], [1.52, 2.2, 30.44], [0.44, 5.34, 29.5], [0.99, 3.78, 28.59], [1.07, 3.7, 26.53], [2.6, 3.47, 36.22], [3.14, 1.91, 35.37], [3.69, 0.34, 34.41], [3.69, 0.34, 32.44], [3.68, 0.34, 30.43], [2.61, 3.47, 29.52], [3.15, 1.91, 28.53], [3.31, 1.9, 26.54], [2.06, 0.66, 36.22], [-1.18, 5.65, 35.37], [-0.64, 4.09, 34.41], [-0.64, 4.09, 32.44], [-0.63, 4.09, 30.45], [2.06, 0.65, 29.48], [-1.18, 5.64, 28.54], [-1.31, 5.66, 26.55], [-2.26, 4.41, 36.22], [5.85, 2.84, 35.37], [6.39, 1.28, 34.41], [6.39, 1.28, 32.44], [6.38, 1.28, 30.44], [-2.27, 4.4, 29.52], [5.85, 2.85, 28.59], [5.88, 2.9, 26.54], [-0.1, 2.53, 36.22], [0.44, 0.97, 35.37], [-2.81, 5.96, 34.41], [-2.8, 5.96, 32.44], [-2.8, 5.97, 30.45], [-0.1, 2.53, 29.51], [0.44, 0.95, 28.54], [0.35, 1.1, 26.54]], "largest_force_eV_per_A": 0.053}, "run_times": ["structure search with the learned potential PET-MAD and D3 (128 atoms): 258 s on 16 vCPUs (AMD EPYC).", "r²SCAN+rVV10 potentials and edges of a bulk crystal in our DFT code (6 atoms): 11 s on 16 vCPUs (AMD EPYC).", "HSE06 band edges of a bulk crystal in our DFT code (6 atoms): 9 s on 16 vCPUs (AMD EPYC).", "r²SCAN+rVV10 relaxation of a slab in our DFT code, 5 runs (56 to 128 atoms): 42 to 1,265 s each on 16 vCPUs (AMD EPYC, Intel Xeon).", "r²SCAN+rVV10 single point of a slab in our DFT code, 5 runs (56 to 128 atoms): 68 to 606 s each on 16 vCPUs (AMD EPYC, Intel Xeon)."]}